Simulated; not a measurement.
{"property": "local vibrational modes of a defect", "host": "monoclinic HfO₂", "formula": "HfO2", "defect": "C on a site of O paired with an interstitial H", "symbol": "C_O–H_i", "charge": "+1", "space_group_of_the_host": "P2_1/c", "series": ["Local modes of an interstitial H paired with another defect, in monoclinic HfO₂", "Local modes of C_O–H_i in monoclinic HfO₂, by charge", "Local modes of C_O–H_i(+1) across hosts"], "method": "Every value is calculated by DFT, and not measured, in the plane-wave PAW program VASP 6.6.1, and is in the meta-GGA r²SCAN unless it's under another method's name. The cell has 96 sites, on the lattice of r²SCAN in our DFT code, with one mean-value k-point, a cutoff of 500 eV and the PAW files C_GW_new, H_GW, Hf_sv_GW and O_GW_new. Its charge has a uniform background, and its forces no correction for that. Each run began with a rough one in PBEsol, from neutral atoms, whose mismatch in charge can set off a BRMIX warning there. The form and spin that it starts from were the lowest at this charge in HSE06, in a search of many sites, shapes and spins in our DFT code, on an earlier build, in which this charge is stable for some Fermi levels. That leaves out states whose carrier spreads into the host's bands. Such a search misses a lower form in about 4% of cases. r²SCAN relaxed that start, and moved each light atom (H#1 and C#2) by ±0.02 Å along three axes. The other force constants began as the perfect supercell's in r²SCAN, with guessed springs for new bonds. Those that a local mode needs were then calculated, by further moves along it, until at least 95% of it lay along calculated moves. That analysis is by our own code. To compare methods, the screened hybrid HSE06 and the GGAs PBEsol and RPBE were each set to relax the defect in that cell, and to move it there along the highest of those modes, up to three (only the highest of a degenerate set), allowing for a small change in their shape. All keep that one lattice. Each method's own would change its values. A stretch's anharmonic levels solve Schrödinger's equation on r²SCAN's curve along that mode alone. That leaves out its coupling to bends, rotation and the neighbours' own motion, which matters most for H between two atoms or in a strong hydrogen bond. There is no dispersion term, spin–orbit coupling, temperature or zero-point expansion of the lattice.", "lab_check": "For modes of H, r²SCAN passed a check against 43 measured lines, mostly stretches, in Si, Ge, III–V and II–VI compounds and oxides. Taking the anharmonic fundamental where one is given, it was 3.3% off on average and 12% at worst, and its changes between defects in one host were 15% off, with the right sign in all 61 that were over 3%. Ten of those stretches have only a harmonic value, which was 5% too high on average. With the same anharmonic shifts, HSE06 was about 4% off (mostly too high), PBEsol 6% (mostly too low) and RPBE 3%. For modes of heavier atoms, r²SCAN passed a check against 45 measured lines in semiconductors, with none in an oxide. It found no mode for one. Its harmonic values of the rest were 2.0% off on average and 9% at worst, and its changes between defects in one host were 8% off, with the right sign in 269 of the 270 that were over 3%. HSE06 was about 2% off, and PBEsol and RPBE 3 to 4% too low. Over both H and heavier atoms, 45 isotope shifts were 4.6% off. Most of the measured lines were read in abstracts, reviews and tables, and no mode in a gap of the host's bands was among them.", "known_error": "In 95 defects in oxides, nitrides and other crystals with wide gaps, a cell of about twice this size changed local modes by 0.5% on average and 2.6% at most, but for one that relaxed otherwise. A 2×2×2 k-mesh changed those of about 120 defects by 0.2% on average and 3% at most. Harder PAW files at 950 eV changed 115 defects' modes by 0.5% on average and 7% at most. Moving every atom changed three defects' by at most 0.2%. A mode near a band's edge can count as local in one cell and not in another, and one can be missed if it's weakly localised, above all in a gap, or if it lies mostly on a displaced neighbour. Under 1,000 cm⁻¹ HSE06's values, which come from its forces, are now and then rough. ", "definitions": "A local mode here lies outside the perfect crystal's phonon bands (over 1% above their top, or in a gap and 2.5% clear of them), and has at least 30% of its kinetic energy on the light atoms and their neighbours. The defect's other atoms may have modes of their own, which are given apart, and only where they were calculated and lie over 2% above the bands. The point group is that of the atoms within about 3 Å of the defect, to 0.05 Å. Modes that it makes degenerate are given as one, at their mean, since the cell's shape and its k-points can split them, and can lower the point group too. Wavenumbers are harmonic unless they're called anharmonic, and are for each element's commonest isotope. Whether a mode shows in infrared absorption or Raman scattering isn't calculated. A light atom's force constants and own wavenumbers are with every other atom held, along its three principal axes, and aren't lines of a spectrum. Its quartiles are those of the wavenumbers among which its kinetic energy along that axis is shared once all atoms move. Inside the host's bands these are rough, since they rest mostly on the perfect crystal's force constants, and are no sharp lines. A small v is a vacancy.", "structure_in_r²SCAN": {"shape": "One H lies between the sites, with 1 C at 1.09 Å, 4 O at 2.08 to 2.39 Å and 1 Hf at 2.38 Å. One C lies between the sites, with 1 H at 1.09 Å, 1 O at 1.53 Å and 3 Hf at 2.18 to 2.84 Å. A 3-fold site of O is empty, 1.68 Å from the H and 1.02 Å from the C. Those two atoms are 1.09 Å apart.", "point_group": "C1", "atoms_Å": {"H#1": "0.000 0.000 0.000", "C#2": "0.668 -0.847 -0.121", "O#3": "0.535 -1.605 1.202", "Hf#4": "-0.527 -2.638 -0.437", "Hf#5": "2.582 0.105 -0.752", "Hf#6": "-0.876 -0.292 2.194"}, "largest_force_left_eV/Å": 0.005}, "electrons_in_r²SCAN": {"net_spin_μB": 0, "least_gap_within_one_spin_at_the_k_point_eV": 3.09, "energies_of_other_net_spins_above_it_unrelaxed_eV": {"2 μB": 2.86}}, "top_of_the_host's_phonon_bands_in_r²SCAN": "820 cm⁻¹, from the force constants of a perfect cell of 144 sites. Those lack the long-range field of the longest longitudinal optical waves, which may lie higher, or in a gap. Without that field a gap among the optical bands can also close, and a mode in it then isn't listed.", "local_modes": [{"r²SCAN_wavenumber_cm⁻¹": 3142, "degeneracy": 1, "lies": "283% above the host's phonon bands", "motion": "It mainly stretches C#2–H#1.", "shares_of_its_kinetic_energy": {"H#1": 0.93, "C#2": 0.07}, "moves_for_a_longest_of_1": {"H#1": "-0.61 0.79 0.11", "C#2": "0.05 -0.06 -0.01"}, "changes_of_bonds_with_those_moves": {"H#1–C#2": 1.08, "H#1–Hf#6": -0.23}, "isotopes_in_r²SCAN": [{"change": "D in place of H at H#1", "wavenumber_cm⁻¹": 2301, "shift_cm⁻¹": -841.5, "ratio_of_H's_to_D's": 1.366}, {"change": "¹³C in place of ¹²C at C#2", "wavenumber_cm⁻¹": 3134, "shift_cm⁻¹": -8.4}], "anharmonic_in_r²SCAN": {"fundamental_cm⁻¹": 3029, "change_from_the_harmonic_%": -3.6, "first_overtone_cm⁻¹": 5946, "fundamental_with_D_cm⁻¹": 2240, "ratio_of_H's_to_D's": 1.352, "change_in_C#2–H#1_in_Å_and_energy_in_eV": ["-0.273 2.239", "-0.137 0.413", "0.000 0.000", "0.137 0.246", "0.273 0.782", "0.410 1.423"]}, "by_method_cm⁻¹": {"r²SCAN": 3142, "HSE06": 3152, "PBEsol": 3012, "RPBE": 3110}, "methods'_range_as_%_of_their_mean": 4.5}, {"r²SCAN_wavenumber_cm⁻¹": 1371, "degeneracy": 1, "lies": "67% above the host's phonon bands", "motion": "H#1 moves across its bond to C#2: a bend, or wag.", "shares_of_its_kinetic_energy": {"H#1": 0.9, "C#2": 0.05, "O#3": 0.05}, "moves_for_a_longest_of_1": {"H#1": "0.22 0.36 -0.91", "C#2": "-0.04 0.03 0.05", "O#3": "0.03 -0.05 0.01"}, "changes_of_bonds_with_those_moves": {"H#1–Hf#6": 0.96}, "isotopes_in_r²SCAN": [{"change": "D in place of H at H#1", "wavenumber_cm⁻¹": 1021, "shift_cm⁻¹": -349.3, "ratio_of_H's_to_D's": 1.342}, {"change": "¹³C in place of ¹²C at C#2", "wavenumber_cm⁻¹": 1368, "shift_cm⁻¹": -2.7}, {"change": "¹⁸O in place of ¹⁶O at O#3", "wavenumber_cm⁻¹": 1367, "shift_cm⁻¹": -3.4}], "by_method_cm⁻¹": {"r²SCAN": 1371, "HSE06": 1380, "PBEsol": 1310, "RPBE": 1329}, "methods'_range_as_%_of_their_mean": 5.2}, {"r²SCAN_wavenumber_cm⁻¹": 844, "degeneracy": 1, "lies": "3% above the host's phonon bands, but so near them that the longest longitudinal optical waves, which the cell lacks, may reach it", "motion": "C#2 moves to and fro between O#3 and Hf#5, lengthening one distance as it shortens the other: an asymmetric stretch.", "shares_of_its_kinetic_energy": {"C#2": 0.68, "O#3": 0.22}, "moves_for_a_longest_of_1": {"H#1": "-0.35 -0.03 -0.09", "C#2": "0.49 0.71 -0.50", "O#3": "0.09 -0.24 0.42"}, "changes_of_bonds_with_those_moves": {"C#2–O#3": 1.3, "C#2–Hf#4": 0.8, "C#2–Hf#5": -0.89, "C#2–Hf#6": 0.54}, "isotopes_in_r²SCAN": [{"change": "¹³C in place of ¹²C at C#2", "no_value": "It then mixes with other modes, or no longer counts as local."}, {"change": "¹⁸O in place of ¹⁶O at O#3", "wavenumber_cm⁻¹": 835, "shift_cm⁻¹": -9.5}], "by_method_cm⁻¹": {"r²SCAN": 844, "HSE06": 885, "PBEsol": 862, "RPBE": 835}, "methods'_range_as_%_of_their_mean": 5.9}], "light_atoms_in_r²SCAN": [{"atom": "H#1", "neighbours_Å": {"C#2": 1.086, "Hf#6": 2.38}, "angle_between_them_°": 103, "principal_axes": [{"axis": "-0.60 0.79 0.10", "force_constant_eV/Å²": 34.1, "own_wavenumber_cm⁻¹": 3034, "quartiles_cm⁻¹": [3140, 3140, 3140]}, {"axis": "-0.27 -0.32 0.91", "force_constant_eV/Å²": 6.35, "own_wavenumber_cm⁻¹": 1309, "quartiles_cm⁻¹": [1370, 1370, 1370]}, {"axis": "0.75 0.52 0.41", "force_constant_eV/Å²": 1.78, "own_wavenumber_cm⁻¹": 693, "quartiles_cm⁻¹": [680, 720, 730]}], "harmonic_zero_point_energy_saved_by_D_meV": 89}, {"atom": "C#2", "neighbours_Å": {"H#1": 1.086, "O#3": 1.53, "Hf#4": 2.176, "Hf#5": 2.229, "Hf#6": 2.837}, "principal_axes": [{"axis": "-0.56 0.82 0.10", "force_constant_eV/Å²": 41.9, "own_wavenumber_cm⁻¹": 975, "quartiles_cm⁻¹": [410, 490, 560]}, {"axis": "0.71 0.54 -0.46", "force_constant_eV/Å²": 25.8, "own_wavenumber_cm⁻¹": 765, "quartiles_cm⁻¹": [620, 840, 840]}, {"axis": "0.43 0.18 0.88", "force_constant_eV/Å²": 11.0, "own_wavenumber_cm⁻¹": 499, "quartiles_cm⁻¹": [260, 470, 610]}]}], "bonds_by_method_Å": {"H#1–C#2": {"r²SCAN": 1.086, "HSE06": 1.087, "PBEsol": 1.102, "RPBE": 1.089}}, "host_crystal": {"primitive_cell_Å": ["5.1136 0.0000 -0.0068", "0.0000 5.1816 0.0000", "-0.8647 0.0000 5.2237"], "supercell_matrices": {"96 sites": [[0, 0, -2], [2, 0, 1], [-1, -2, 0]]}}, "run_times": ["r²SCAN relaxation, force constants and local modes, in VASP, in the small cell (97 atoms): 2,566 s on 32 vCPUs (AMD EPYC).", "HSE06 relaxation and displacements, in VASP, in the small cell (97 atoms): 4,298 s on 32 vCPUs (AMD EPYC).", "PBEsol relaxation and displacements, in VASP, in the small cell (97 atoms): 1,341 s on 16 vCPUs (AMD EPYC).", "RPBE relaxation and displacements, in VASP, in the small cell (97 atoms): 870 s on 16 vCPUs (AMD EPYC).", "r²SCAN single point at another spin, in VASP, in the small cell (97 atoms): 199 s on 32 vCPUs (AMD EPYC)."]}